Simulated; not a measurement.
{"formula": "Y3MgAlS7", "space_group": "P6_3", "property": "infrared spectrum", "method": {"name": "r²SCAN, from the harmonic vibrations at Γ and the Born charges", "program": "dft", "known_error": "In our tests of r²SCAN on 200 measured infrared and Raman lines of 41 crystals, half of the frequencies were within 1.6% and nine in ten within 7%, soft ones worst, but no intensity was compared with a measurement."}, "notes": ["By symmetry, the optical modes are 12E2, seen in Raman spectra alone; 11A + 11E1, seen in both Raman and infrared spectra; and 12B, seen in neither.", "Only a few kinds of bond are examined in naming a mode's motion, so it may also stretch others.", "The lines are at their harmonic, transverse frequencies. Stability away from Γ wasn't calculated. Intensities are areas, averaged over directions and for a mole of the formula as it's written. A relative one has the largest as 100, and is null where symmetry forbids the line. Brackets give the direction of the field that is absorbed. Only the main shares of the kinetic energy are given.", "The remaining notes are on the crystal's structure and ground state.", "The gap in r²SCAN is typically 20 to 30% too narrow, by our tests."], "structure": {"cell": {"a": 9.7, "c": 6.163}, "sites": [["Y", "6c", 0.1521, 0.3811, 0], ["Mg", "2a", 0, 0, 0.3305], ["Al", "2b", "1/3", "2/3", 0.4237], ["S", "2b", "1/3", "2/3", 0.7867], ["S", "6c", 0.0937, 0.5734, 0.2677], ["S", "6c", 0.1054, 0.2428, 0.5907]], "relaxed_in": "r²SCAN", "starting_structure": "a guess, made by putting other elements into another crystal's structure, and relaxing or resizing it with learned potentials"}, "values": {"infrared_active_lines": 22, "strongest_line_cm-1": 257, "its_intensity_km_per_mol": 1044, "total_intensity_km_per_mol": 6496, "highest_polar_longitudinal_frequency_cm-1": 499, "lines": [{"frequency_cm-1": 64, "symmetry": "A (∥ c)", "relative_intensity": 0, "raman_active": true, "kinetic_energy": "Y 83%, S 17%"}, {"frequency_cm-1": 84, "symmetry": "B", "relative_intensity": null, "raman_active": false, "kinetic_energy": "Y 87%"}, {"frequency_cm-1": 91, "symmetry": "E2", "relative_intensity": null, "raman_active": true, "kinetic_energy": "Y 81%, S 19%"}, {"frequency_cm-1": 100, "symmetry": "E1 (⊥ c)", "relative_intensity": 4, "raman_active": true, "kinetic_energy": "Y 89%"}, {"frequency_cm-1": 111, "symmetry": "B", "relative_intensity": null, "raman_active": false, "kinetic_energy": "Y 66%, S 24%"}, {"frequency_cm-1": 112, "symmetry": "E2", "relative_intensity": null, "raman_active": true, "kinetic_energy": "Y 77%, S 19%"}, {"frequency_cm-1": 114, "symmetry": "E1 (⊥ c)", "relative_intensity": 11, "raman_active": true, "kinetic_energy": "Y 78%"}, {"frequency_cm-1": 119, "symmetry": "A (∥ c)", "relative_intensity": 10, "raman_active": true, "kinetic_energy": "S 64%, Mg 20%"}, {"frequency_cm-1": 120, "symmetry": "E2", "relative_intensity": null, "raman_active": true, "kinetic_energy": "Y 71%, S 21%"}, {"frequency_cm-1": 147, "symmetry": "E1 (⊥ c)", "relative_intensity": 5, "raman_active": true, "kinetic_energy": "S 63%, Al 24%"}, {"frequency_cm-1": 156, "symmetry": "E2", "relative_intensity": null, "raman_active": true, "kinetic_energy": "S 48%, Al 27%, Y 24%"}, {"frequency_cm-1": 165, "symmetry": "B", "relative_intensity": null, "raman_active": false, "kinetic_energy": "Y 68%, S 32%"}, {"frequency_cm-1": 170, "symmetry": "E1 (⊥ c)", "relative_intensity": 79, "raman_active": true, "kinetic_energy": "S 55%, Y 37%"}, {"frequency_cm-1": 175, "symmetry": "A (∥ c)", "relative_intensity": 30, "raman_active": true, "kinetic_energy": "S 66%, Y 26%"}, {"frequency_cm-1": 181, "symmetry": "B", "relative_intensity": null, "raman_active": false, "kinetic_energy": "S 66%, Y 32%"}, {"frequency_cm-1": 186, "symmetry": "E2", "relative_intensity": null, "raman_active": true, "kinetic_energy": "S 77%, Mg 20%"}, {"frequency_cm-1": 186, "symmetry": "A (∥ c)", "relative_intensity": 15, "raman_active": true, "kinetic_energy": "S 58%, Y 32%"}, {"frequency_cm-1": 204, "symmetry": "A (∥ c)", "relative_intensity": 10, "raman_active": true, "kinetic_energy": "S 49%, Y 44%"}, {"frequency_cm-1": 208, "symmetry": "E1 (⊥ c)", "relative_intensity": 78, "raman_active": true, "kinetic_energy": "S 80%, Y 20%"}, {"frequency_cm-1": 211, "symmetry": "E2", "relative_intensity": null, "raman_active": true, "kinetic_energy": "S 77%, Y 19%"}, {"frequency_cm-1": 216, "symmetry": "B", "relative_intensity": null, "raman_active": false, "kinetic_energy": "S 62%, Y 21%"}, {"frequency_cm-1": 223, "symmetry": "E1 (⊥ c)", "relative_intensity": 16, "raman_active": true, "kinetic_energy": "S 91%", "motion": "bends AlS₄ groups"}, {"frequency_cm-1": 224, "symmetry": "A (∥ c)", "relative_intensity": 1, "raman_active": true, "kinetic_energy": "S 59%, Y 41%"}, {"frequency_cm-1": 225, "symmetry": "E2", "relative_intensity": null, "raman_active": true, "kinetic_energy": "S 80%, Mg 16%"}, {"frequency_cm-1": 232, "symmetry": "B", "relative_intensity": null, "raman_active": false, "kinetic_energy": "S 92%"}, {"frequency_cm-1": 242, "symmetry": "E1 (⊥ c)", "relative_intensity": 4, "raman_active": true, "kinetic_energy": "S 95%"}, {"frequency_cm-1": 242, "symmetry": "E2", "relative_intensity": null, "raman_active": true, "kinetic_energy": "S 88%"}, {"frequency_cm-1": 248, "symmetry": "B", "relative_intensity": null, "raman_active": false, "kinetic_energy": "S 75%"}, {"frequency_cm-1": 256, "symmetry": "E2", "relative_intensity": null, "raman_active": true, "kinetic_energy": "S 69%, Mg 25%"}, {"frequency_cm-1": 257, "symmetry": "E1 (⊥ c)", "relative_intensity": 100, "raman_active": true, "kinetic_energy": "S 81%"}, {"frequency_cm-1": 257, "symmetry": "A (∥ c)", "relative_intensity": 80, "raman_active": true, "kinetic_energy": "Mg 60%, S 37%", "motion": "stretches Mg–S"}, {"frequency_cm-1": 274, "symmetry": "A (∥ c)", "relative_intensity": 7, "raman_active": true, "kinetic_energy": "S 81%, Al 18%", "motion": "bends AlS₄ groups"}, {"frequency_cm-1": 276, "symmetry": "E2", "relative_intensity": null, "raman_active": true, "kinetic_energy": "S 89%"}, {"frequency_cm-1": 279, "symmetry": "E1 (⊥ c)", "relative_intensity": 22, "raman_active": true, "kinetic_energy": "S 86%"}, {"frequency_cm-1": 280, "symmetry": "B", "relative_intensity": null, "raman_active": false, "kinetic_energy": "S 88%", "motion": "bends AlS₄ groups"}, {"frequency_cm-1": 291, "symmetry": "E2", "relative_intensity": null, "raman_active": true, "kinetic_energy": "S 70%, Mg 27%", "motion": "stretches Mg–S"}, {"frequency_cm-1": 304, "symmetry": "A (∥ c)", "relative_intensity": 11, "raman_active": true, "kinetic_energy": "S 89%"}, {"frequency_cm-1": 308, "symmetry": "B", "relative_intensity": null, "raman_active": false, "kinetic_energy": "S 95%"}, {"frequency_cm-1": 348, "symmetry": "E1 (⊥ c)", "relative_intensity": 20, "raman_active": true, "kinetic_energy": "Mg 54%, S 39%", "motion": "stretches Mg–S"}, {"frequency_cm-1": 350, "symmetry": "B", "relative_intensity": null, "raman_active": false, "kinetic_energy": "Mg 51%, S 49%", "motion": "stretches Mg–S"}, {"frequency_cm-1": 361, "symmetry": "A (∥ c)", "relative_intensity": 4, "raman_active": true, "kinetic_energy": "S 99%", "motion": "stretches Al–S symmetrically"}, {"frequency_cm-1": 373, "symmetry": "B", "relative_intensity": null, "raman_active": false, "kinetic_energy": "S 68%, Mg 29%", "motion": "stretches Al–S symmetrically"}, {"frequency_cm-1": 437, "symmetry": "E1 (⊥ c)", "relative_intensity": 68, "raman_active": true, "kinetic_energy": "Al 55%, S 44%", "motion": "stretches Al–S antisymmetrically"}, {"frequency_cm-1": 453, "symmetry": "E2", "relative_intensity": null, "raman_active": true, "kinetic_energy": "Al 56%, S 43%", "motion": "stretches Al–S antisymmetrically"}, {"frequency_cm-1": 474, "symmetry": "A (∥ c)", "relative_intensity": 47, "raman_active": true, "kinetic_energy": "Al 60%, S 40%", "motion": "stretches Al–S antisymmetrically"}, {"frequency_cm-1": 479, "symmetry": "B", "relative_intensity": null, "raman_active": false, "kinetic_energy": "Al 62%, S 38%", "motion": "stretches Al–S antisymmetrically"}]}, "ground_state": {"method": "r²SCAN", "program": "dft", "energy_above_hull_meV_per_atom": 18, "magnetic_order": "none"}, "notes_on_the_results": {"notes": ["The Born charges, as means over directions and each element's atoms, are 3.96 for Y, 2.06 for Mg, 2.61 for Al and −2.36 for S. A line's dipole needn't follow from the mean Born charges, since their principal values run from −2.90 to −1.87 for S."]}, "run_times": {"this_property": ["r²SCAN DFPT Γ-point phonons, permittivity and Born charges with their ground state (24 atoms, 36 k-points, further k-points of its own for the field's response): 2.3 min on 16 vCPUs (Intel Xeon)."]}}